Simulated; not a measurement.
{"formula": "ZrGaAl", "space_group": "Pnma", "property": "orbital make-up of the electronic states", "method": {"name": "r²SCAN, with Löwdin's projections of the states", "program": "our DFT code", "known_error": "In our tests on 61 crystals, our DFT code and VASP agreed within 0.05 eV on a centre and 1 point on a share nine times in ten, but another choice of orbitals often changes a share by 10 to 60% of itself, and typically moves a centre by 0.1 eV, or by 0.3 for an early metal's d and 0.7 for a metal's p."}, "notes": ["Our DFT code projects the states on free atoms' orbitals, made orthogonal by Löwdin's method, and our own script averages over energy, so counts and shares are approximate.", "A shell's centre is the mean energy of the middle 80% of its filled states, over all its element's atoms, and its marks are the means around their 10% and 90% points. Its count includes its share of the bonds, so a formally empty shell has one too.", "Energies are from the Fermi level, and states are counted down to −17 eV. A shell may have gaps between its marks, so its centre is a mean and needn't be a level. Weight in a distant band can pull a mark far out, and the centre too.", "Densities of states are of both spins, and are converged to about 5%, except beside narrow peaks and in dips. Those at the Fermi level are averaged over about 0.1 eV, so beside a steep edge they take in its tail.", "The rest of the states lies in shells that aren't named, such as most elements' outer s, or in no orbital, as between the atoms. Most metals' empty p shells aren't projected on, so their neighbours' counts and shares take in part of that weight."], "values": {"filled_shells": {"Zr 4d": {"electrons_per_atom": 3.2, "centre_eV": -2.05, "lower_mark_eV": -5.8, "upper_mark_eV": -0.5}, "Ga 4s": {"electrons_per_atom": 1.0, "centre_eV": -7.56, "lower_mark_eV": -9.8, "upper_mark_eV": -3.4}, "Ga 4p": {"electrons_per_atom": 2.4, "centre_eV": -3.46, "lower_mark_eV": -7.0, "upper_mark_eV": -1.4}, "Al 3p": {"electrons_per_atom": 2.1, "centre_eV": -3.86, "lower_mark_eV": -8.5, "upper_mark_eV": -1.2}}, "states_at_the_fermi_level_per_eV_per_atom": 0.17, "mean_states_per_eV_per_atom_in_ranges_from_the_fermi_level": {"−1.5 to 0 eV": 0.46, "−0.3 to 0 eV": 0.23, "0 to 0.3 eV": 0.22, "0 to 1.5 eV": 0.45}, "shares_at_the_fermi_level_percent": {"Zr 4d": 71, "Ga 4p": 12, "Al 3p": 12, "Ga 4s": 1, "the rest": 4}, "states_at_the_fermi_level_per_eV_per_atom_of_its_element": {"Zr 4d": 0.36, "Ga 4s": 0.005, "Ga 4p": 0.06, "Al 3p": 0.059}}, "structure": {"cell": {"a": 6.653, "b": 4.015, "c": 7.911}, "sites": [["Zr", "4c", 0.0114, 0.25, 0.1774], ["Ga", "4c", 0.2811, 0.25, 0.8875], ["Al", "4c", 0.1755, 0.25, 0.5768]], "relaxed_in": "r²SCAN", "starting_structure": "a guess, made by putting other elements into another crystal's structure, and relaxing or resizing it with learned potentials"}, "ground_state": {"method": "r²SCAN", "program": "our DFT code", "energy_above_hull_meV_per_atom": 0, "magnetic_order": "none"}, "notes_on_the_results": {"notes": ["Within 1.5 eV of the Fermi level the density of states, per eV and atom and averaged over about 0.1 eV, is highest (0.71) at +1.20 eV. Within 1.5 eV of the Fermi level it is lowest (0.14) at +0.05 eV."]}, "run_times": {"this_property": ["Our DFT code, r²SCAN single point with density of states (12 atoms, 270 k-points, 1,440-point k-mesh for the density of states): 25 s on 16 vCPUs (AMD EPYC)."]}}